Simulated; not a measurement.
{"property": "nucleation of a metal on a surface: a small cluster, flat against heaped", "metal": "Mg", "atoms": 2, "substrate": "monolayer 1T-HfS₂", "series": ["Mg clusters on monolayer 1T-HfS₂, by the number of atoms", "Clusters of 2 atoms on monolayer 1T-HfS₂, by the metal", "Clusters of 2 Mg atoms, by the substrate"], "slab": "It's one free-standing layer. Its cell has 48 atoms.", "method": "Plane-wave PAW DFT, with a dipole correction, a 2×2 k-mesh and 0.03 eV of Gaussian smearing, from which the energies are extrapolated to none. r²SCAN+rVV10 (cutoff 450 eV) chose the structures. PBEsol (420 eV) and rev-vdW-DF2 (420 eV) relaxed those again wherever they give a value, with no wider search. Each of these has its own lattice constant. HSE06+D3(BJ) (420 eV) gives single points on r²SCAN+rVV10's structures. In the DFT code each final energy had a search for lower electronic states with collinear spins, which doesn't try every magnetic order. There is no spin–orbit, zero-point or thermal term, and no vibrations were calculated. The free atom is in each method's lowest state, which needn't be the real atom's.", "search": "The learned potentials PET-MAD-S v1.6.0 and PET-OMat-S v1.0.0 (with D3) and a third one relaxed 350 random, grown and altered starts, and any that split or came within 4.3 Å of its periodic image was dropped. r²SCAN+rVV10 at 450 eV on a 1×1 k-mesh shifted off Γ began to relax 12 of their low structures, and went on with 9, of which 5 had the full settings. A potential also chose some of the relaxations' steps, but every structure here ends on DFT's own forces (at most 0.06 eV/Å, or 0.08 in the other relaxed methods).", "definitions": "A cluster is heaped if an atom sits on top of others, or stands over 1.2 Å above one and clearly further from the slab, so an upright one counts. Any other is called flat, and can be tilted, puckered or even three-dimensional. Either may be a saddle. One under which a bond of the slab has parted counts apart, as reacted. Reactions, alloying and defects weren't searched for. But for their difference, the energies are of the lower of flat and heaped, and a positive binding is a gain.", "known_errors": "This method missed our own marks against measurements. In r²SCAN+rVV10, dimers' binding on metals had a median error of 47% (0.09 eV; always guessing the measured median gives 34%), too strong in 6 of 14, with the right sign in 10 of 11 changes over 0.1 eV. Lone atoms' binding, nearly all on metals, had a median error of 26% (0.53 eV; always guessing the measured median gives 15%), too strong in 21 of 26, with the right sign in 48 of 62 changes over 0.1 eV. Whether the flat cluster of six is the lower gave the observed wetting in 50 of 59 pairs, and wrongly said 'wets' in 9 and 'does not wet' in 0, while guessing that metals alone are wetted gets 50. No nitride, silica or passivated face was among these. A search of twice the effort from another seed, on 25 random pairs of this sort, ended over 0.1 eV lower for 8 of 129 structures and as much higher for 1 (by at most 1.2 eV, or 11% of that one's binding against free atoms). It found 6 forms that the first hadn't, and missed 3. With a denser mesh (and a metal one layer thicker) or a wider sheet, the binding per atom of 12 clusters of four against free atoms moved by at most 0.09 eV (2%). Heaped less flat moved by at most 0.11 eV (10% of its mean size), but for one case whose new search missed the lowest heap, by 2.0 eV.", "doubts": ["Some of these results are doubtful; see the notes after them."], "energies_eV": {"heaped less flat, for the whole cluster (positive if flat is lower)": {"r²SCAN+rVV10": 0.44, "PBEsol": 0.58, "rev-vdW-DF2": 0.34, "HSE06+D3(BJ)": 0.33}, "binding per atom, against lone adatoms": {"r²SCAN+rVV10": -0.17, "PBEsol": -0.26, "rev-vdW-DF2": -0.16, "HSE06+D3(BJ)": -0.06}, "binding of the last atom, against a lone adatom": {"r²SCAN+rVV10": -0.34, "PBEsol": -0.53, "rev-vdW-DF2": -0.33, "HSE06+D3(BJ)": -0.11}, "energy per atom over the bulk metal": {"r²SCAN+rVV10": 0.47, "PBEsol": 0.23, "rev-vdW-DF2": 0.19}, "binding per atom, against free atoms": {"r²SCAN+rVV10": 1.35, "PBEsol": 1.49, "rev-vdW-DF2": 1.18, "HSE06+D3(BJ)": 1.23}}, "agreement_on_the_sign": {"heaped less flat, for the whole cluster (positive if flat is lower)": "all 4 methods agree", "binding per atom, against lone adatoms": "all 4 methods agree"}, "structures_in_r²SCAN+rVV10": {"surface_cell_ang": [[14.53, 0.0], [7.27, 12.59]], "flat": {"shape": "a line", "raised_atoms": 0, "distances_between_neighbours_ang": [3.15], "each_atom's_nearest_in_the_slab_ang": ["S 2.52, S 2.55, S 2.63", "S 2.53, S 2.56, S 2.63"], "heights_over_the_clean_slab's_highest_atom_but_H_ang": [1.48, 1.49], "largest_move_of_a_slab_atom_but_H_ang": 0.3, "bader_charge_e": 2.29, "atoms'_Hirshfeld_moments_muB": [0.3, -0.3], "moment_of_the_cell_muB": 0.1, "work_function_eV": 4.49, "binding_within_the_cluster_lifted_off_and_frozen_eV": 0.09, "binding_of_that_frozen_cluster_to_the_slab_eV": 2.61, "distance_to_its_periodic_image_ang": 11.4, "atoms_from_its_middle_ang": ["Mg -1.57 0.00 0.00", "Mg 1.57 0.00 0.00"], "nearest_slab_atoms_ang": ["S -1.75 2.00 -1.54", "S 1.76 1.99 -1.54", "S 0.00 -1.09 -1.69", "S -3.51 -1.06 -1.43", "S 3.51 -1.06 -1.42"]}, "heaped": {"shape": "a line", "raised_atoms": 1, "distances_between_neighbours_ang": [2.98], "each_atom's_nearest_in_the_slab_ang": ["S 4.55", "S 2.43, S 2.43, S 2.44"], "heights_over_the_clean_slab's_highest_atom_but_H_ang": [4.17, 1.26], "largest_move_of_a_slab_atom_but_H_ang": 0.15, "bader_charge_e": 1.57, "atoms'_Hirshfeld_moments_muB": [-0.2, 0.0], "moment_of_the_cell_muB": -0.9, "work_function_eV": 3.71, "binding_within_the_cluster_lifted_off_and_frozen_eV": 0.01, "binding_of_that_frozen_cluster_to_the_slab_eV": 2.24, "distance_to_its_periodic_image_ang": 14.3, "atoms_from_its_middle_ang": ["Mg -0.28 0.13 1.46", "Mg 0.28 -0.13 -1.46"], "nearest_slab_atoms_ang": ["S 2.08 -1.16 -2.72", "S 0.29 1.95 -2.73", "S -1.51 -1.17 -2.73"]}}, "states_in_HSE06+D3(BJ)": {"flat": {"moment_of_the_cell_muB": 0.5, "work_function_eV": 4.35}, "heaped": {"moment_of_the_cell_muB": -1.0, "work_function_eV": 3.58}, "clean slab": {"band_edges_from_the_vacuum_on_a_3x3_mesh_through_Gamma_eV": [-7.02, -4.89]}, "D3's_part_of_heaped_less_flat_which_can_jump_with_coordination_eV": 0.16}, "lone_adatom": {"binding_against_the_free_atom_eV": {"r²SCAN+rVV10": 1.52, "PBEsol": 1.75, "rev-vdW-DF2": 1.34, "HSE06+D3(BJ)": 1.28}, "in_r²SCAN+rVV10": {"each_atom's_nearest_in_the_slab_ang": ["S 2.35, S 2.35, S 2.35"], "heights_over_the_clean_slab's_highest_atom_but_H_ang": [1.08], "largest_move_of_a_slab_atom_but_H_ang": 0.15, "bader_charge_e": 1.68, "atoms'_Hirshfeld_moments_muB": [0.0], "moment_of_the_cell_muB": 0.0, "work_function_eV": 4.32}}, "free_atom's_unpaired_electrons": {"r²SCAN+rVV10": 0.0, "PBEsol": 0.0, "rev-vdW-DF2": 0.0, "HSE06+D3(BJ)": 0.0}, "bulk_metal_cohesive_energy_eV": {"r²SCAN+rVV10": 1.82, "PBEsol": 1.72, "rev-vdW-DF2": 1.37}, "clean_slab_in_r²SCAN+rVV10": {"band_edges_from_the_vacuum_on_a_3x3_mesh_through_Gamma_eV": [-6.71, -5.08]}, "notes_on_the_results": {"doubts": ["The program questioned the state or energy of the lone adatom in HSE06+D3(BJ) (excitonic_instability), the flat cluster in r²SCAN+rVV10 (uncompensated_moments), the flat cluster in HSE06+D3(BJ) (excitonic_instability) and the heaped cluster in HSE06+D3(BJ) (excitonic_instability)."]}, "run_times": ["relaxations with a learned potential, and not DFT, 6 runs (49 to 50 atoms): 1 to 12 s each on one shared H100.", "search for a cluster's structures on the learned potential PET-MAD-S v1.6.0, 2 runs (49 to 50 atoms): 107 to 126 s each on 8 vCPUs (AMD EPYC).", "search for a cluster's structures on the learned potential PET-OMat-S v1.0.0, 2 runs (49 to 50 atoms): 86 to 139 s each on 8 vCPUs (AMD EPYC).", "r²SCAN+rVV10 points of a first look at a cluster, in the DFT code, 8 runs (49 to 50 atoms): 10 to 15 s each on one H100.", "r²SCAN+rVV10 points of a first look at a cluster (first steps chosen on PET-MAD-S v1.6.0, corrected to them), in the DFT code, 4 runs (49 to 50 atoms): 16 to 35 s each on one H100.", "r²SCAN+rVV10 points of a first look at a cluster (first steps chosen on PET-OMat-S v1.0.0, corrected to them), in the DFT code, 6 runs (49 to 50 atoms): 15 to 19 s each on one H100.", "r²SCAN+rVV10 points that relax a cluster (first steps chosen on PET-MAD-S v1.6.0, corrected to them), in the DFT code (50 atoms): 14 s on one H100.", "r²SCAN+rVV10 points that relax a cluster, in the DFT code, 3 runs (50 atoms): 9 to 38 s each on one H100.", "r²SCAN+rVV10 points that relax a cluster, with the search for lower states (first steps chosen on PET-MAD-S v1.6.0, corrected to them), in the DFT code (50 atoms): 75 s on one H100.", "r²SCAN+rVV10 points that relax a cluster, with the search for lower states, in the DFT code, 2 runs (50 atoms): 30 to 73 s each on one H100.", "r²SCAN+rVV10 points that relax a cluster, with the search for lower states (first steps chosen on PET-OMat-S v1.0.0, corrected to them), in the DFT code, 3 runs (49 to 50 atoms): 30 to 37 s each on one H100.", "PBEsol points that relax a cluster, with the search for lower states (first steps chosen on PET-MAD-S v1.6.0, corrected to them), in the DFT code (50 atoms): 30 s on one H100.", "rev-vdW-DF2 points that relax a cluster, with the search for lower states (first steps chosen on PET-MAD-S v1.6.0, corrected to them), in the DFT code (50 atoms): 24 s on one H100.", "HSE06+D3(BJ) single point of a cluster on its slab, with the search for lower states, in the DFT code, 3 runs (49 to 50 atoms): 57 to 86 s each on one H100.", "r²SCAN+rVV10 single points of a cluster lifted off its slab, with the search for lower states, in the DFT code, 2 runs (2 atoms): 9 s each on one H100.", "PBEsol points that relax a cluster, with the search for lower states (first steps chosen on PET-OMat-S v1.0.0, corrected to them), in the DFT code, 2 runs (49 to 50 atoms): 22 to 35 s each on one H100.", "rev-vdW-DF2 points that relax a cluster, with the search for lower states (first steps chosen on PET-OMat-S v1.0.0, corrected to them), in the DFT code, 2 runs (49 to 50 atoms): 24 to 28 s each on one H100.", "r²SCAN+rVV10 scan of a sheet's lattice constant in the DFT code (3 atoms): 15 s on 8 vCPUs (AMD EPYC).", "r²SCAN+rVV10 relaxation of a clean slab (48 atoms): 117 s on 16 vCPUs (AMD EPYC).", "test of whether clusters break a slab's bonds, on the learned potential PET-MAD-S v1.6.0 (52 atoms): 46 s on 4 vCPUs (Intel Xeon).", "test of whether clusters break a slab's bonds, on the learned potential PET-OMat-S v1.0.0 (52 atoms): 48 s on 4 vCPUs (Intel Xeon).", "drawing of a cluster's random starts, 14 runs (49 to 54 atoms): 2 to 4 s each on 4 vCPUs (AMD EPYC, Intel Xeon).", "r²SCAN+rVV10 points that relax a cluster (first steps chosen on PET-OMat-S v1.0.0, corrected to them), in the DFT code, 2 runs (49 atoms): 13 to 14 s each on one H100.", "PBEsol scan of a sheet's lattice constant in the DFT code (3 atoms): 12 s on 8 vCPUs (AMD EPYC).", "PBEsol relaxation of a clean slab, 2 runs (48 atoms): 10 to 64 s each on 16 vCPUs (AMD EPYC).", "rev-vdW-DF2 scan of a sheet's lattice constant in the DFT code (3 atoms): 22 s on 8 vCPUs (AMD EPYC).", "rev-vdW-DF2 relaxation of a clean slab, 2 runs (48 atoms): 16 to 144 s each on 16 vCPUs (AMD EPYC).", "r²SCAN+rVV10 single point of a clean slab, with the search for lower states, in the DFT code (48 atoms): 104 s on 16 vCPUs (AMD EPYC).", "r²SCAN+rVV10 states of a free atom in the DFT code (1 atoms): 36 s on 8 vCPUs (AMD EPYC).", "r²SCAN+rVV10 relaxation of a bulk metal in the DFT code (2 atoms): 15 s on 8 vCPUs (AMD EPYC).", "r²SCAN+rVV10 single point of a clean slab, for its band edges, in the DFT code (48 atoms): 10 s on one H200.", "PBEsol single point of a clean slab, with the search for lower states, in the DFT code (48 atoms): 49 s on 16 vCPUs (AMD EPYC).", "PBEsol states of a free atom in the DFT code (1 atoms): 6 s on 8 vCPUs (AMD EPYC).", "PBEsol relaxation of a bulk metal in the DFT code (2 atoms): 7 s on 8 vCPUs (AMD EPYC).", "rev-vdW-DF2 single point of a clean slab, with the search for lower states, in the DFT code (48 atoms): 61 s on 16 vCPUs (AMD EPYC).", "rev-vdW-DF2 states of a free atom in the DFT code (1 atoms): 15 s on 8 vCPUs (AMD EPYC).", "rev-vdW-DF2 relaxation of a bulk metal in the DFT code (2 atoms): 13 s on 8 vCPUs (AMD EPYC).", "HSE06+D3(BJ) single point of a clean slab, with the search for lower states, in the DFT code (48 atoms): 37 s on one H200.", "HSE06+D3(BJ) states of a free atom in the DFT code (1 atoms): 37 s on 8 vCPUs (AMD EPYC 9755).", "HSE06+D3(BJ) single point of a clean slab, for its band edges, in the DFT code (48 atoms): 12 s on one H200."]}